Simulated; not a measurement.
{"series": "Adsorption of compounds of Ta on fluorinated monoclinic ZrO₂(-111), with 18.0 F per nm²", "what_changes": "the ligands", "about": "These values are gathered from the members' own records, and the series may have further members that aren't given here. A pair of members is compared in the methods that have both. The methods disagree on it if two put it in opposite orders, each by more than any stated margin, and it's otherwise too close to tell if one is within that margin. Signs are counted likewise. A percentage is null where the mean size is within the margin. Agreement between methods doesn't show that they're right.", "quantities": [{"quantity": "adsorption energy, in eV", "methods_and_checks": ["Plane-wave PAW DFT, with one adsorbate in a periodic slab's cell. A learned potential proposed the poses, r²SCAN+rVV10 relaxed the best, and the other functionals took its lowest structure, which they relaxed again on metals and left as it was elsewhere, so another form may be lower in them. Each value is for the lowest structure found in which the adsorbate stays whole, counted from the clean slab and the free adsorbate, and is negative for binding. A member that reacted in every start, or in effect in its lowest structure, is missing. Reactions weren't searched for and no barrier was calculated, so a member with no remark on a lower product may be only metastable too. Members can also differ in their cell, as each one's coverage shows, and unlike surfaces in their slab's thickness and in how fully they're ended."], "members": [{"member": "TaCl5", "note": "0.8 per nm²; Cl bonded to the surface's Zr at 2.51 Å, with 1 Ta–Cl bond much stretched, with 2 Zr–O and 2 Zr–F bonds of the slab opened; counted from a metastable form of the clean slab; its class is unchecked against measurements; its own record has a doubt", "r²SCAN+rVV10": -1.09, "rev-vdW-DF2": -0.87, "RPBE-D3": -0.87, "HSE06-D3": -1.22, "ωB97M-V": -1.19}, {"member": "Ta(NMe2)5", "note": "0.8 per nm²; N bonded to the surface's Zr at 2.19 Å, with 2 Zr–O and 5 Zr–F bonds of the slab opened; counted from a metastable form of the clean slab; its class is unchecked against measurements", "r²SCAN+rVV10": -1.7, "rev-vdW-DF2": -1.58, "RPBE-D3": -1.91, "HSE06-D3": -1.88, "ωB97M-V": -1.82}, {"member": "Ta(NtBu)(NEt2)3", "note": "0.6 per nm²; N bonded to the surface's Zr at 2.19 Å, with 3 Zr–O and 3 Zr–F bonds of the slab opened; counted from a metastable form of the clean slab; its class is unchecked against measurements", "r²SCAN+rVV10": -1.68, "rev-vdW-DF2": -1.49, "RPBE-D3": -1.88, "HSE06-D3": -1.91, "ωB97M-V": -1.71}], "agreement": {"margin": 0.05, "all methods": {"on_each_member's_sign": {"agree": 3, "disagree": 0}, "on_each_pair's_order": {"agree": 2, "disagree": 0, "too_close_to_tell": 1}}, "rev-vdW-DF2 against r²SCAN+rVV10": {"on_each_member's_sign": {"agree": 3, "disagree": 0}, "on_each_pair's_order": {"agree": 2, "disagree": 0, "too_close_to_tell": 1}, "mean_difference": 0.177, "mean_absolute_difference_as_percent_of_the_mean_size": 11.9, "mean_absolute_difference_in_changes_between_members_as_percent_of_their_mean_size": 16.4}, "RPBE-D3 against r²SCAN+rVV10": {"on_each_member's_sign": {"agree": 3, "disagree": 0}, "on_each_pair's_order": {"agree": 2, "disagree": 0, "too_close_to_tell": 1}, "mean_difference": -0.0633, "mean_absolute_difference_as_percent_of_the_mean_size": 14.1, "mean_absolute_difference_in_changes_between_members_as_percent_of_their_mean_size": 70.5}, "HSE06-D3 against r²SCAN+rVV10": {"on_each_member's_sign": {"agree": 3, "disagree": 0}, "on_each_pair's_order": {"agree": 2, "disagree": 0, "too_close_to_tell": 1}, "mean_difference": -0.18, "mean_absolute_difference_as_percent_of_the_mean_size": 12.1, "mean_absolute_difference_in_changes_between_members_as_percent_of_their_mean_size": 16.4}, "ωB97M-V against r²SCAN+rVV10": {"on_each_member's_sign": {"agree": 3, "disagree": 0}, "on_each_pair's_order": {"agree": 2, "disagree": 0, "too_close_to_tell": 1}, "mean_difference": -0.0833, "mean_absolute_difference_as_percent_of_the_mean_size": 5.6, "mean_absolute_difference_in_changes_between_members_as_percent_of_their_mean_size": 14.8}}}]}